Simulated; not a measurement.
{"series": "Thermal ALD on IrSi(011) with SiH2I2", "what_changes": "the metal's precursor", "about": "These values are gathered from the members' own records, and the series may have further members that aren't given here. A pair of members is compared in the methods that have both. The methods disagree on it if two put it in opposite orders, each by more than any stated margin, and it's otherwise too close to tell if one is within that margin. Signs are counted likewise. A percentage is null where the mean size is within the margin. Agreement between methods doesn't show that they're right.", "quantities": [{"quantity": "the lowest temperature at which the film grows, limited or not, in K"}, {"quantity": "the lowest temperature at which the precursor by itself goes on depositing its metal, or a carbide, nitride, oxide or phosphide of it, in K", "methods_and_checks": ["Our own mean-field simulations of thermal ALD on one face of the film, every 25 °C from 50 to 650 °C, with rate constants from plane-wave DFT: rev-vdW-DF2's structures and vibrations, and each functional's single points. Doses are 10 Pa of the precursor for 2 s and 100 Pa of each co-reactant for 10 s. optB88-vdW is close kin to rev-vdW-DF2, and RPBE has no dispersion, which can give a molecule a false barrier to landing. The model has only the film's own surface and buries free carbon only where a quantity says so, so it can miss the decomposition that ends a real window. It assumes that by-products never return, so that an uphill cycle can run, that a dose of Si or B limits itself, and that just one layer of a compound film can react in a cycle, and mixes freely. It also assumes that H and a co-reactant's own species don't crowd the precursor's, though in DFT's layers they do. Many windows rest on that, so a note gives rev-vdW-DF2's value with shared crowding where it differs. Each cycle has its own list of steps, whose choice can change a carbon-bearing precursor's growth hundreds of times, and decide whether there is any. A full layer can jam, since a step's products need their whole size in it, which can give a false lack of growth. Growth can be very sensitive to those sizes: making one residue 7% smaller cut one cycle's a hundredfold, and giving fragments that differ only in H their own sizes, in place of one, moved some onsets by over 200 K, in several functionals alike. Growth counts as the film's where it's near its composition, the precursor doesn't go on depositing with its residues, and no one foreign solid stays favoured, with over one atom a nm² of its foreign elements on the face, through all the doses (in unlimited growth, the precursor's) of the last cycle, or of most of the last ones where they swing. One usually is after some dose, so a real film may be impure. Growth doesn't count as self-limited where a longer dose of the precursor, or of a co-reactant with Al or Zn, was found to raise the deposit steeply, to several layers. All four functionals put every checked deposition from a halide, a carbonyl or RuO4 too far uphill, by about half of its enthalpy's mean size, so a lack of growth, or etching, may be false even where they agree. This model missed our pass mark against published processes (70% of each outcome right, and temperatures within 50 K, better than guessing their median and 75% in order). So did an earlier version, whose cases guided its changes. It ran at its own doses, on flat faces, and is fitted to no case, but wasn't built blind to any. Growth counted, self-limited or not, at any temperature that the paper tried, unless one foreign solid stayed favoured. The figures are rev-vdW-DF2's. Its new cases are too few for a pass. Of 6 processes that grew the metal, it grew it in 3, but all of those are just old cases with one more dose. In 6 that grew an oxide or a nitride, it grew no metal, but nothing else either. For 7 precursors, its temperatures of decomposition were a mean 219 K from the published ones (42% of the absolute temperature; +162 K with its sign), or 120 K (23%; +40 K) if their carbon can become graphite, against 85 K for guessing their median. Many of the published ones are only upper bounds, and one is disputed. On the old cases, which are no test of the changes, it grew the metal in 19 of the 24 that did (RPBE in 4, and rev-vdW-DF2 in 2 if every adsorbate crowds every other), and wrongly in 3 of the 11 that didn't. It was off by 78 K (16%; +58 K) in 18 lowest reported temperatures of growth, against 47 K for guessing, and by 267 K (50%; +255 K) in 8 of decomposition, or 126 K (24%; +37 K) with graphite, against 86 K. Temperatures outside 50 to 650 °C count as those ends, and without graphite 9 of the 15 precursors didn't decompose below 650 °C. Most of the processes that grew the metal burn the ligands of Ru, Rh or Ir, and none confirms the model's growth from a chloride, or of a silicide or an aluminide. The model also missed our pass mark on published processes for Co, Cu, Ni, Pt, W and four nitrides, with no silicide or aluminide among them. They were listed beforehand, but the model was then changed after runs on closely related cycles, and a few weren't calculated. In rev-vdW-DF2 it grew the metal in 13 of 15 that did (7 if every adsorbate crowds every other, and 4 in RPBE), though two of those were only a Cu precursor's own decomposition. The count stayed at 13 until more of nitrogen's steps were added, which made it 14, but that came after these results had been seen, so the gain is no test. It grew the metal in just 2 of 12 more that had been set aside as poorer tests. It grew a conducting nitride in 2 of 10 that did, and only from 450 °C. Of 28 that gave an oxide, another nitride or nothing, it wrongly grew the conductor in 11 (4 with that crowding), and nothing in 14. With O₂ or O₃ as the only co-reactant, all 12 processes of Co, Cu, Ni and W really gave oxides, but it gave the metal in 7. It was off by a mean 122 K (23% of the absolute temperature; +89 K with its sign) in 11 lowest reported temperatures of growth, most of all on the nitrides, against 79 K for guessing their median. In 11 temperatures of decomposition, many only bounds and none on Cu or Ni, it was off by 264 K (51%; +264 K), or 135 K (26%; +84 K) with graphite, against 66 K. Those figures count as 650 °C the 2 that didn't grow below that, and the 7 that didn't decompose (1 with graphite)."], "members": [{"member": "Ir(C2H4)2Cp", "note": "No temperature can be given in RPBE. Any metal from the precursor by itself grows at this compound face's rates, though it would soon cover the face, so such growth may be false. The precursor's carbon has no sink in the model's main runs, so any that stays shuts the face, and limits the growth by assumption. A lack of deposition by the precursor alone, or a window's upper end, is therefore no sign that it's stable. In the other limit, if its carbon can also become graphite with no barrier, which may be too easy, the precursor alone first goes on depositing at 400 °C in rev-vdW-DF2. Only bare C atoms and chains become graphite, so any other fragments can jam the face, and delay that by over 100 K.", "rev-vdW-DF2": 723.0}, {"member": "Ir(CH2CHCH2)(CO)3", "note": "Any metal from the precursor by itself grows at this compound face's rates, though it would soon cover the face, so such growth may be false. The precursor's carbon has no sink in the model's main runs, so any that stays shuts the face, and limits the growth by assumption. A lack of deposition by the precursor alone, or a window's upper end, is therefore no sign that it's stable. In the other limit, if its carbon can also become graphite with no barrier, which may be too easy, the precursor alone first goes on depositing at 225 °C in rev-vdW-DF2. Only bare C atoms and chains become graphite, so any other fragments can jam the face, and delay that by over 100 K.", "rev-vdW-DF2": 498.0, "optB88-vdW": 498.0}, {"member": "Ir(CH2CHCH2)3", "note": "No temperature can be given in RPBE. Any metal from the precursor by itself grows at this compound face's rates, though it would soon cover the face, so such growth may be false. The precursor's carbon has no sink in the model's main runs, so any that stays shuts the face, and limits the growth by assumption. A lack of deposition by the precursor alone, or a window's upper end, is therefore no sign that it's stable. In the other limit, if its carbon can also become graphite with no barrier, which may be too easy, the precursor alone first goes on depositing at 225 °C in rev-vdW-DF2. Only bare C atoms and chains become graphite, so any other fragments can jam the face, and delay that by over 100 K.", "rev-vdW-DF2": 498.0}, {"member": "Ir(EtCp)(cod)", "note": "No temperature can be given in rev-vdW-DF2, r²SCAN+rVV10 and RPBE. Any metal from the precursor by itself grows at this compound face's rates, though it would soon cover the face, so such growth may be false. The precursor's carbon has no sink in the model's main runs, so any that stays shuts the face, and limits the growth by assumption. A lack of deposition by the precursor alone, or a window's upper end, is therefore no sign that it's stable. In the other limit, if its carbon can also become graphite with no barrier, which may be too easy, the precursor alone first goes on depositing at 500 °C in rev-vdW-DF2. Only bare C atoms and chains become graphite, so any other fragments can jam the face, and delay that by over 100 K."}, {"member": "Ir(Me-amd)(CO)2", "note": "Any metal from the precursor by itself grows at this compound face's rates, though it would soon cover the face, so such growth may be false. At 200 °C in optB88-vdW the deposit rises in step with the precursor's dose, though the precursor alone deposits almost nothing. That run has only the shared steps, and may crowd the precursor's own O, N or Si differently, so either result may be false. As the precursor lands, a ligand already lets go of much of its hold on the metal, so its binding includes that, and its first barriers aren't those of the whole molecule. Whether a search finds such a form is partly chance, and can make similar precursors' binding differ by over 2 eV. The precursor's carbon has no sink in the model's main runs, so any that stays shuts the face, and limits the growth by assumption. A lack of deposition by the precursor alone, or a window's upper end, is therefore no sign that it's stable. In the other limit, if its carbon can also become graphite with no barrier, which may be too easy, the precursor alone first goes on depositing at 225 °C in rev-vdW-DF2. Only bare C atoms and chains become graphite, so any other fragments can jam the face, and delay that by over 100 K.", "rev-vdW-DF2": 498.0, "r²SCAN+rVV10": 573.0, "optB88-vdW": 448.0, "RPBE": 448.0}, {"member": "Ir(acac)(CO)2", "note": "No temperature can be given in r²SCAN+rVV10, optB88-vdW and RPBE. With shared crowding, 873 K. Any metal from the precursor by itself grows at this compound face's rates, though it would soon cover the face, so such growth may be false. As the precursor lands, a ligand already lets go of much of its hold on the metal, so its binding includes that, and its first barriers aren't those of the whole molecule. Whether a search finds such a form is partly chance, and can make similar precursors' binding differ by over 2 eV. The precursor's carbon has no sink in the model's main runs, so any that stays shuts the face, and limits the growth by assumption. A lack of deposition by the precursor alone, or a window's upper end, is therefore no sign that it's stable. In the other limit, if its carbon can also become graphite with no barrier, which may be too easy, the precursor alone first goes on depositing at 550 °C in rev-vdW-DF2. Only bare C atoms and chains become graphite, so any other fragments can jam the face, and delay that by over 100 K. Near or below the simulated amounts of O*, DFT's layers rebuild the face or react, so their saturation is unsure, and a real face may go on reacting.", "rev-vdW-DF2": 823.0}, {"member": "Ir(acac)3", "note": "No temperature can be given in RPBE. Any metal from the precursor by itself grows at this compound face's rates, though it would soon cover the face, so such growth may be false. The precursor's carbon has no sink in the model's main runs, so any that stays shuts the face, and limits the growth by assumption. A lack of deposition by the precursor alone, or a window's upper end, is therefore no sign that it's stable. In the other limit, if its carbon can also become graphite with no barrier, which may be too easy, the precursor alone first goes on depositing at 250 °C in rev-vdW-DF2. Only bare C atoms and chains become graphite, so any other fragments can jam the face, and delay that by over 100 K.", "r²SCAN+rVV10": 598.0, "optB88-vdW": 623.0}, {"member": "IrCl(CO)3", "note": "Any metal from the precursor by itself grows at this compound face's rates, though it would soon cover the face, so such growth may be false. At 250 °C in optB88-vdW the deposit rises in step with the precursor's dose, though the precursor alone deposits almost nothing. That run has only the shared steps, and may crowd the precursor's own O, N or Si differently, so either result may be false. The precursor's carbon has no sink in the model's main runs, so any that stays shuts the face, and limits the growth by assumption. A lack of deposition by the precursor alone, or a window's upper end, is therefore no sign that it's stable. In the other limit, if its carbon can also become graphite with no barrier, which may be too easy, the precursor alone first goes on depositing at 325 °C in rev-vdW-DF2. Only bare C atoms and chains become graphite, so any other fragments can jam the face, and delay that by over 100 K. ", "rev-vdW-DF2": 598.0, "r²SCAN+rVV10": 623.0, "optB88-vdW": 623.0, "RPBE": 673.0}, {"member": "IrCl3", "note": "Any metal from the precursor by itself grows at this compound face's rates, though it would soon cover the face, so such growth may be false. In rev-vdW-DF2, if it is as volatile as IrI3, IrCl3's dose is over 10,000 times its vapour pressure at 50 to 600 °C, so it would probably just condense there. The model doesn't let it, so any growth there may be false. Near or below the simulated amounts of Cl*, DFT's layers rebuild the face or react, so their saturation is unsure, and a real face may go on reacting.", "rev-vdW-DF2": 448.0, "r²SCAN+rVV10": 473.0, "optB88-vdW": 473.0, "RPBE": 373.0}, {"member": "IrCp(CO)2", "note": "With shared crowding, 673 K. Any metal from the precursor by itself grows at this compound face's rates, though it would soon cover the face, so such growth may be false. As the precursor lands, a ligand already lets go of much of its hold on the metal, so its binding includes that, and its first barriers aren't those of the whole molecule. Whether a search finds such a form is partly chance, and can make similar precursors' binding differ by over 2 eV. The precursor's carbon has no sink in the model's main runs, so any that stays shuts the face, and limits the growth by assumption. A lack of deposition by the precursor alone, or a window's upper end, is therefore no sign that it's stable. In the other limit, if its carbon can also become graphite with no barrier, which may be too easy, the precursor alone first goes on depositing at 350 °C in rev-vdW-DF2. Only bare C atoms and chains become graphite, so any other fragments can jam the face, and delay that by over 100 K.", "rev-vdW-DF2": 648.0, "r²SCAN+rVV10": 723.0, "optB88-vdW": 648.0}, {"member": "IrF6", "note": "None up to 923 K in rev-vdW-DF2, r²SCAN+rVV10, optB88-vdW and RPBE. Its outcome depends on steps whose tops weren't found. Near or below the simulated amounts of F*, DFT's layers rebuild the face or react, so their saturation is unsure, and a real face may go on reacting."}, {"member": "IrH(PF3)4", "note": "None up to 923 K in RPBE. With shared crowding, 873 K. Any metal from the precursor by itself grows at this compound face's rates, though it would soon cover the face, so such growth may be false. Near or below the simulated amounts of P*, DFT's layers rebuild the face or react, so their saturation is unsure, and a real face may go on reacting.", "rev-vdW-DF2": 898.0, "r²SCAN+rVV10": 923.0, "optB88-vdW": 873.0}]}, {"quantity": "the lowest temperature at which one dose of the precursor by itself leaves a C atom a nm² in broken ligands, in K", "methods_and_checks": ["Our own mean-field simulations of thermal ALD on one face of the film, every 25 °C from 50 to 650 °C, with rate constants from plane-wave DFT: rev-vdW-DF2's structures and vibrations, and each functional's single points. Doses are 10 Pa of the precursor for 2 s and 100 Pa of each co-reactant for 10 s. optB88-vdW is close kin to rev-vdW-DF2, and RPBE has no dispersion, which can give a molecule a false barrier to landing. The model has only the film's own surface and buries free carbon only where a quantity says so, so it can miss the decomposition that ends a real window. It assumes that by-products never return, so that an uphill cycle can run, that a dose of Si or B limits itself, and that just one layer of a compound film can react in a cycle, and mixes freely. It also assumes that H and a co-reactant's own species don't crowd the precursor's, though in DFT's layers they do. Many windows rest on that, so a note gives rev-vdW-DF2's value with shared crowding where it differs. Each cycle has its own list of steps, whose choice can change a carbon-bearing precursor's growth hundreds of times, and decide whether there is any. A full layer can jam, since a step's products need their whole size in it, which can give a false lack of growth. Growth can be very sensitive to those sizes: making one residue 7% smaller cut one cycle's a hundredfold, and giving fragments that differ only in H their own sizes, in place of one, moved some onsets by over 200 K, in several functionals alike. Growth counts as the film's where it's near its composition, the precursor doesn't go on depositing with its residues, and no one foreign solid stays favoured, with over one atom a nm² of its foreign elements on the face, through all the doses (in unlimited growth, the precursor's) of the last cycle, or of most of the last ones where they swing. One usually is after some dose, so a real film may be impure. Growth doesn't count as self-limited where a longer dose of the precursor, or of a co-reactant with Al or Zn, was found to raise the deposit steeply, to several layers. All four functionals put every checked deposition from a halide, a carbonyl or RuO4 too far uphill, by about half of its enthalpy's mean size, so a lack of growth, or etching, may be false even where they agree. This model missed our pass mark against published processes (70% of each outcome right, and temperatures within 50 K, better than guessing their median and 75% in order). So did an earlier version, whose cases guided its changes. It ran at its own doses, on flat faces, and is fitted to no case, but wasn't built blind to any. Growth counted, self-limited or not, at any temperature that the paper tried, unless one foreign solid stayed favoured. The figures are rev-vdW-DF2's. Its new cases are too few for a pass. Of 6 processes that grew the metal, it grew it in 3, but all of those are just old cases with one more dose. In 6 that grew an oxide or a nitride, it grew no metal, but nothing else either. For 7 precursors, its temperatures of decomposition were a mean 219 K from the published ones (42% of the absolute temperature; +162 K with its sign), or 120 K (23%; +40 K) if their carbon can become graphite, against 85 K for guessing their median. Many of the published ones are only upper bounds, and one is disputed. On the old cases, which are no test of the changes, it grew the metal in 19 of the 24 that did (RPBE in 4, and rev-vdW-DF2 in 2 if every adsorbate crowds every other), and wrongly in 3 of the 11 that didn't. It was off by 78 K (16%; +58 K) in 18 lowest reported temperatures of growth, against 47 K for guessing, and by 267 K (50%; +255 K) in 8 of decomposition, or 126 K (24%; +37 K) with graphite, against 86 K. Temperatures outside 50 to 650 °C count as those ends, and without graphite 9 of the 15 precursors didn't decompose below 650 °C. Most of the processes that grew the metal burn the ligands of Ru, Rh or Ir, and none confirms the model's growth from a chloride, or of a silicide or an aluminide. The model also missed our pass mark on published processes for Co, Cu, Ni, Pt, W and four nitrides, with no silicide or aluminide among them. They were listed beforehand, but the model was then changed after runs on closely related cycles, and a few weren't calculated. In rev-vdW-DF2 it grew the metal in 13 of 15 that did (7 if every adsorbate crowds every other, and 4 in RPBE), though two of those were only a Cu precursor's own decomposition. The count stayed at 13 until more of nitrogen's steps were added, which made it 14, but that came after these results had been seen, so the gain is no test. It grew the metal in just 2 of 12 more that had been set aside as poorer tests. It grew a conducting nitride in 2 of 10 that did, and only from 450 °C. Of 28 that gave an oxide, another nitride or nothing, it wrongly grew the conductor in 11 (4 with that crowding), and nothing in 14. With O₂ or O₃ as the only co-reactant, all 12 processes of Co, Cu, Ni and W really gave oxides, but it gave the metal in 7. It was off by a mean 122 K (23% of the absolute temperature; +89 K with its sign) in 11 lowest reported temperatures of growth, most of all on the nitrides, against 79 K for guessing their median. In 11 temperatures of decomposition, many only bounds and none on Cu or Ni, it was off by 264 K (51%; +264 K), or 135 K (26%; +84 K) with graphite, against 66 K. Those figures count as 650 °C the 2 that didn't grow below that, and the 7 that didn't decompose (1 with graphite)."], "members": [{"member": "Ir(C2H4)2Cp", "note": "None up to 923 K in RPBE. Perhaps lower in r²SCAN+rVV10. Any metal from the precursor by itself grows at this compound face's rates, though it would soon cover the face, so such growth may be false. The precursor's carbon has no sink in the model's main runs, so any that stays shuts the face, and limits the growth by assumption. A lack of deposition by the precursor alone, or a window's upper end, is therefore no sign that it's stable. In the other limit, if its carbon can also become graphite with no barrier, which may be too easy, the precursor alone first goes on depositing at 400 °C in rev-vdW-DF2. Only bare C atoms and chains become graphite, so any other fragments can jam the face, and delay that by over 100 K.", "r²SCAN+rVV10": 323.0, "optB88-vdW": 498.0}, {"member": "Ir(CH2CHCH2)(CO)3", "note": "Perhaps lower in rev-vdW-DF2, r²SCAN+rVV10, optB88-vdW and RPBE. Any metal from the precursor by itself grows at this compound face's rates, though it would soon cover the face, so such growth may be false. The precursor's carbon has no sink in the model's main runs, so any that stays shuts the face, and limits the growth by assumption. A lack of deposition by the precursor alone, or a window's upper end, is therefore no sign that it's stable. In the other limit, if its carbon can also become graphite with no barrier, which may be too easy, the precursor alone first goes on depositing at 225 °C in rev-vdW-DF2. Only bare C atoms and chains become graphite, so any other fragments can jam the face, and delay that by over 100 K.", "rev-vdW-DF2": 323.0, "r²SCAN+rVV10": 323.0, "optB88-vdW": 323.0, "RPBE": 323.0}, {"member": "Ir(CH2CHCH2)3", "note": "None up to 923 K in RPBE. Perhaps lower in rev-vdW-DF2, r²SCAN+rVV10 and optB88-vdW. With shared crowding, 348 K. Any metal from the precursor by itself grows at this compound face's rates, though it would soon cover the face, so such growth may be false. The precursor's carbon has no sink in the model's main runs, so any that stays shuts the face, and limits the growth by assumption. A lack of deposition by the precursor alone, or a window's upper end, is therefore no sign that it's stable. In the other limit, if its carbon can also become graphite with no barrier, which may be too easy, the precursor alone first goes on depositing at 225 °C in rev-vdW-DF2. Only bare C atoms and chains become graphite, so any other fragments can jam the face, and delay that by over 100 K.", "rev-vdW-DF2": 323.0, "r²SCAN+rVV10": 323.0, "optB88-vdW": 323.0}, {"member": "Ir(EtCp)(cod)", "note": "None up to 923 K in RPBE. Perhaps lower in rev-vdW-DF2, r²SCAN+rVV10 and optB88-vdW. Any metal from the precursor by itself grows at this compound face's rates, though it would soon cover the face, so such growth may be false. The precursor's carbon has no sink in the model's main runs, so any that stays shuts the face, and limits the growth by assumption. A lack of deposition by the precursor alone, or a window's upper end, is therefore no sign that it's stable. In the other limit, if its carbon can also become graphite with no barrier, which may be too easy, the precursor alone first goes on depositing at 500 °C in rev-vdW-DF2. Only bare C atoms and chains become graphite, so any other fragments can jam the face, and delay that by over 100 K.", "rev-vdW-DF2": 323.0, "r²SCAN+rVV10": 323.0, "optB88-vdW": 323.0}, {"member": "Ir(Me-amd)(CO)2", "note": "Perhaps lower in rev-vdW-DF2, r²SCAN+rVV10 and optB88-vdW. Any metal from the precursor by itself grows at this compound face's rates, though it would soon cover the face, so such growth may be false. At 200 °C in optB88-vdW the deposit rises in step with the precursor's dose, though the precursor alone deposits almost nothing. That run has only the shared steps, and may crowd the precursor's own O, N or Si differently, so either result may be false. As the precursor lands, a ligand already lets go of much of its hold on the metal, so its binding includes that, and its first barriers aren't those of the whole molecule. Whether a search finds such a form is partly chance, and can make similar precursors' binding differ by over 2 eV. The precursor's carbon has no sink in the model's main runs, so any that stays shuts the face, and limits the growth by assumption. A lack of deposition by the precursor alone, or a window's upper end, is therefore no sign that it's stable. In the other limit, if its carbon can also become graphite with no barrier, which may be too easy, the precursor alone first goes on depositing at 225 °C in rev-vdW-DF2. Only bare C atoms and chains become graphite, so any other fragments can jam the face, and delay that by over 100 K.", "rev-vdW-DF2": 323.0, "r²SCAN+rVV10": 323.0, "optB88-vdW": 323.0, "RPBE": 373.0}, {"member": "Ir(acac)(CO)2", "note": "Perhaps lower in rev-vdW-DF2, r²SCAN+rVV10, optB88-vdW and RPBE. Any metal from the precursor by itself grows at this compound face's rates, though it would soon cover the face, so such growth may be false. As the precursor lands, a ligand already lets go of much of its hold on the metal, so its binding includes that, and its first barriers aren't those of the whole molecule. Whether a search finds such a form is partly chance, and can make similar precursors' binding differ by over 2 eV. The precursor's carbon has no sink in the model's main runs, so any that stays shuts the face, and limits the growth by assumption. A lack of deposition by the precursor alone, or a window's upper end, is therefore no sign that it's stable. In the other limit, if its carbon can also become graphite with no barrier, which may be too easy, the precursor alone first goes on depositing at 550 °C in rev-vdW-DF2. Only bare C atoms and chains become graphite, so any other fragments can jam the face, and delay that by over 100 K. Near or below the simulated amounts of O*, DFT's layers rebuild the face or react, so their saturation is unsure, and a real face may go on reacting.", "rev-vdW-DF2": 323.0, "r²SCAN+rVV10": 323.0, "optB88-vdW": 323.0, "RPBE": 323.0}, {"member": "Ir(acac)3", "note": "None up to 923 K in RPBE. Any metal from the precursor by itself grows at this compound face's rates, though it would soon cover the face, so such growth may be false. The precursor's carbon has no sink in the model's main runs, so any that stays shuts the face, and limits the growth by assumption. A lack of deposition by the precursor alone, or a window's upper end, is therefore no sign that it's stable. In the other limit, if its carbon can also become graphite with no barrier, which may be too easy, the precursor alone first goes on depositing at 250 °C in rev-vdW-DF2. Only bare C atoms and chains become graphite, so any other fragments can jam the face, and delay that by over 100 K.", "rev-vdW-DF2": 373.0, "r²SCAN+rVV10": 348.0, "optB88-vdW": 423.0}, {"member": "IrCl(CO)3", "note": "None up to 923 K in rev-vdW-DF2, r²SCAN+rVV10, optB88-vdW and RPBE. Any metal from the precursor by itself grows at this compound face's rates, though it would soon cover the face, so such growth may be false. At 250 °C in optB88-vdW the deposit rises in step with the precursor's dose, though the precursor alone deposits almost nothing. That run has only the shared steps, and may crowd the precursor's own O, N or Si differently, so either result may be false. The precursor's carbon has no sink in the model's main runs, so any that stays shuts the face, and limits the growth by assumption. A lack of deposition by the precursor alone, or a window's upper end, is therefore no sign that it's stable. In the other limit, if its carbon can also become graphite with no barrier, which may be too easy, the precursor alone first goes on depositing at 325 °C in rev-vdW-DF2. Only bare C atoms and chains become graphite, so any other fragments can jam the face, and delay that by over 100 K. "}, {"member": "IrCp(CO)2", "note": "Perhaps lower in rev-vdW-DF2, r²SCAN+rVV10 and optB88-vdW. With shared crowding, 473 K. Any metal from the precursor by itself grows at this compound face's rates, though it would soon cover the face, so such growth may be false. As the precursor lands, a ligand already lets go of much of its hold on the metal, so its binding includes that, and its first barriers aren't those of the whole molecule. Whether a search finds such a form is partly chance, and can make similar precursors' binding differ by over 2 eV. The precursor's carbon has no sink in the model's main runs, so any that stays shuts the face, and limits the growth by assumption. A lack of deposition by the precursor alone, or a window's upper end, is therefore no sign that it's stable. In the other limit, if its carbon can also become graphite with no barrier, which may be too easy, the precursor alone first goes on depositing at 350 °C in rev-vdW-DF2. Only bare C atoms and chains become graphite, so any other fragments can jam the face, and delay that by over 100 K.", "rev-vdW-DF2": 323.0, "r²SCAN+rVV10": 323.0, "optB88-vdW": 323.0, "RPBE": 348.0}]}, {"quantity": "the lowest temperature at which the precursor by itself goes on depositing if its carbon can also become graphite with no barrier, in K", "methods_and_checks": ["Our own mean-field simulations of thermal ALD on one face of the film, every 25 °C from 50 to 650 °C, with rate constants from plane-wave DFT: rev-vdW-DF2's structures and vibrations, and each functional's single points. Doses are 10 Pa of the precursor for 2 s and 100 Pa of each co-reactant for 10 s. optB88-vdW is close kin to rev-vdW-DF2, and RPBE has no dispersion, which can give a molecule a false barrier to landing. The model has only the film's own surface and buries free carbon only where a quantity says so, so it can miss the decomposition that ends a real window. It assumes that by-products never return, so that an uphill cycle can run, that a dose of Si or B limits itself, and that just one layer of a compound film can react in a cycle, and mixes freely. It also assumes that H and a co-reactant's own species don't crowd the precursor's, though in DFT's layers they do. Many windows rest on that, so a note gives rev-vdW-DF2's value with shared crowding where it differs. Each cycle has its own list of steps, whose choice can change a carbon-bearing precursor's growth hundreds of times, and decide whether there is any. A full layer can jam, since a step's products need their whole size in it, which can give a false lack of growth. Growth can be very sensitive to those sizes: making one residue 7% smaller cut one cycle's a hundredfold, and giving fragments that differ only in H their own sizes, in place of one, moved some onsets by over 200 K, in several functionals alike. Growth counts as the film's where it's near its composition, the precursor doesn't go on depositing with its residues, and no one foreign solid stays favoured, with over one atom a nm² of its foreign elements on the face, through all the doses (in unlimited growth, the precursor's) of the last cycle, or of most of the last ones where they swing. One usually is after some dose, so a real film may be impure. Growth doesn't count as self-limited where a longer dose of the precursor, or of a co-reactant with Al or Zn, was found to raise the deposit steeply, to several layers. All four functionals put every checked deposition from a halide, a carbonyl or RuO4 too far uphill, by about half of its enthalpy's mean size, so a lack of growth, or etching, may be false even where they agree. This model missed our pass mark against published processes (70% of each outcome right, and temperatures within 50 K, better than guessing their median and 75% in order). So did an earlier version, whose cases guided its changes. It ran at its own doses, on flat faces, and is fitted to no case, but wasn't built blind to any. Growth counted, self-limited or not, at any temperature that the paper tried, unless one foreign solid stayed favoured. The figures are rev-vdW-DF2's. Its new cases are too few for a pass. Of 6 processes that grew the metal, it grew it in 3, but all of those are just old cases with one more dose. In 6 that grew an oxide or a nitride, it grew no metal, but nothing else either. For 7 precursors, its temperatures of decomposition were a mean 219 K from the published ones (42% of the absolute temperature; +162 K with its sign), or 120 K (23%; +40 K) if their carbon can become graphite, against 85 K for guessing their median. Many of the published ones are only upper bounds, and one is disputed. On the old cases, which are no test of the changes, it grew the metal in 19 of the 24 that did (RPBE in 4, and rev-vdW-DF2 in 2 if every adsorbate crowds every other), and wrongly in 3 of the 11 that didn't. It was off by 78 K (16%; +58 K) in 18 lowest reported temperatures of growth, against 47 K for guessing, and by 267 K (50%; +255 K) in 8 of decomposition, or 126 K (24%; +37 K) with graphite, against 86 K. Temperatures outside 50 to 650 °C count as those ends, and without graphite 9 of the 15 precursors didn't decompose below 650 °C. Most of the processes that grew the metal burn the ligands of Ru, Rh or Ir, and none confirms the model's growth from a chloride, or of a silicide or an aluminide. The model also missed our pass mark on published processes for Co, Cu, Ni, Pt, W and four nitrides, with no silicide or aluminide among them. They were listed beforehand, but the model was then changed after runs on closely related cycles, and a few weren't calculated. In rev-vdW-DF2 it grew the metal in 13 of 15 that did (7 if every adsorbate crowds every other, and 4 in RPBE), though two of those were only a Cu precursor's own decomposition. The count stayed at 13 until more of nitrogen's steps were added, which made it 14, but that came after these results had been seen, so the gain is no test. It grew the metal in just 2 of 12 more that had been set aside as poorer tests. It grew a conducting nitride in 2 of 10 that did, and only from 450 °C. Of 28 that gave an oxide, another nitride or nothing, it wrongly grew the conductor in 11 (4 with that crowding), and nothing in 14. With O₂ or O₃ as the only co-reactant, all 12 processes of Co, Cu, Ni and W really gave oxides, but it gave the metal in 7. It was off by a mean 122 K (23% of the absolute temperature; +89 K with its sign) in 11 lowest reported temperatures of growth, most of all on the nitrides, against 79 K for guessing their median. In 11 temperatures of decomposition, many only bounds and none on Cu or Ni, it was off by 264 K (51%; +264 K), or 135 K (26%; +84 K) with graphite, against 66 K. Those figures count as 650 °C the 2 that didn't grow below that, and the 7 that didn't decompose (1 with graphite)."], "members": [{"member": "Ir(C2H4)2Cp", "note": "No temperature can be given in RPBE. Any metal from the precursor by itself grows at this compound face's rates, though it would soon cover the face, so such growth may be false. The precursor's carbon has no sink in the model's main runs, so any that stays shuts the face, and limits the growth by assumption. A lack of deposition by the precursor alone, or a window's upper end, is therefore no sign that it's stable. In the other limit, if its carbon can also become graphite with no barrier, which may be too easy, the precursor alone first goes on depositing at 400 °C in rev-vdW-DF2. Only bare C atoms and chains become graphite, so any other fragments can jam the face, and delay that by over 100 K.", "rev-vdW-DF2": 673.0, "r²SCAN+rVV10": 723.0, "optB88-vdW": 673.0}, {"member": "Ir(CH2CHCH2)(CO)3", "note": "Any metal from the precursor by itself grows at this compound face's rates, though it would soon cover the face, so such growth may be false. The precursor's carbon has no sink in the model's main runs, so any that stays shuts the face, and limits the growth by assumption. A lack of deposition by the precursor alone, or a window's upper end, is therefore no sign that it's stable. In the other limit, if its carbon can also become graphite with no barrier, which may be too easy, the precursor alone first goes on depositing at 225 °C in rev-vdW-DF2. Only bare C atoms and chains become graphite, so any other fragments can jam the face, and delay that by over 100 K.", "rev-vdW-DF2": 498.0, "optB88-vdW": 498.0}, {"member": "Ir(CH2CHCH2)3", "note": "No temperature can be given in RPBE. Any metal from the precursor by itself grows at this compound face's rates, though it would soon cover the face, so such growth may be false. The precursor's carbon has no sink in the model's main runs, so any that stays shuts the face, and limits the growth by assumption. A lack of deposition by the precursor alone, or a window's upper end, is therefore no sign that it's stable. In the other limit, if its carbon can also become graphite with no barrier, which may be too easy, the precursor alone first goes on depositing at 225 °C in rev-vdW-DF2. Only bare C atoms and chains become graphite, so any other fragments can jam the face, and delay that by over 100 K.", "rev-vdW-DF2": 498.0}, {"member": "Ir(EtCp)(cod)", "note": "No temperature can be given in RPBE. Any metal from the precursor by itself grows at this compound face's rates, though it would soon cover the face, so such growth may be false. The precursor's carbon has no sink in the model's main runs, so any that stays shuts the face, and limits the growth by assumption. A lack of deposition by the precursor alone, or a window's upper end, is therefore no sign that it's stable. In the other limit, if its carbon can also become graphite with no barrier, which may be too easy, the precursor alone first goes on depositing at 500 °C in rev-vdW-DF2. Only bare C atoms and chains become graphite, so any other fragments can jam the face, and delay that by over 100 K.", "rev-vdW-DF2": 773.0, "optB88-vdW": 773.0}, {"member": "Ir(Me-amd)(CO)2", "note": "Any metal from the precursor by itself grows at this compound face's rates, though it would soon cover the face, so such growth may be false. At 200 °C in optB88-vdW the deposit rises in step with the precursor's dose, though the precursor alone deposits almost nothing. That run has only the shared steps, and may crowd the precursor's own O, N or Si differently, so either result may be false. As the precursor lands, a ligand already lets go of much of its hold on the metal, so its binding includes that, and its first barriers aren't those of the whole molecule. Whether a search finds such a form is partly chance, and can make similar precursors' binding differ by over 2 eV. The precursor's carbon has no sink in the model's main runs, so any that stays shuts the face, and limits the growth by assumption. A lack of deposition by the precursor alone, or a window's upper end, is therefore no sign that it's stable. In the other limit, if its carbon can also become graphite with no barrier, which may be too easy, the precursor alone first goes on depositing at 225 °C in rev-vdW-DF2. Only bare C atoms and chains become graphite, so any other fragments can jam the face, and delay that by over 100 K.", "rev-vdW-DF2": 498.0, "r²SCAN+rVV10": 573.0, "optB88-vdW": 448.0, "RPBE": 448.0}, {"member": "Ir(acac)(CO)2", "note": "No temperature can be given in r²SCAN+rVV10, optB88-vdW and RPBE. With shared crowding, 873 K. Any metal from the precursor by itself grows at this compound face's rates, though it would soon cover the face, so such growth may be false. As the precursor lands, a ligand already lets go of much of its hold on the metal, so its binding includes that, and its first barriers aren't those of the whole molecule. Whether a search finds such a form is partly chance, and can make similar precursors' binding differ by over 2 eV. The precursor's carbon has no sink in the model's main runs, so any that stays shuts the face, and limits the growth by assumption. A lack of deposition by the precursor alone, or a window's upper end, is therefore no sign that it's stable. In the other limit, if its carbon can also become graphite with no barrier, which may be too easy, the precursor alone first goes on depositing at 550 °C in rev-vdW-DF2. Only bare C atoms and chains become graphite, so any other fragments can jam the face, and delay that by over 100 K. Near or below the simulated amounts of O*, DFT's layers rebuild the face or react, so their saturation is unsure, and a real face may go on reacting.", "rev-vdW-DF2": 823.0}, {"member": "Ir(acac)3", "note": "No temperature can be given in RPBE. Any metal from the precursor by itself grows at this compound face's rates, though it would soon cover the face, so such growth may be false. The precursor's carbon has no sink in the model's main runs, so any that stays shuts the face, and limits the growth by assumption. A lack of deposition by the precursor alone, or a window's upper end, is therefore no sign that it's stable. In the other limit, if its carbon can also become graphite with no barrier, which may be too easy, the precursor alone first goes on depositing at 250 °C in rev-vdW-DF2. Only bare C atoms and chains become graphite, so any other fragments can jam the face, and delay that by over 100 K.", "r²SCAN+rVV10": 598.0, "optB88-vdW": 623.0}, {"member": "IrCl(CO)3", "note": "Any metal from the precursor by itself grows at this compound face's rates, though it would soon cover the face, so such growth may be false. At 250 °C in optB88-vdW the deposit rises in step with the precursor's dose, though the precursor alone deposits almost nothing. That run has only the shared steps, and may crowd the precursor's own O, N or Si differently, so either result may be false. The precursor's carbon has no sink in the model's main runs, so any that stays shuts the face, and limits the growth by assumption. A lack of deposition by the precursor alone, or a window's upper end, is therefore no sign that it's stable. In the other limit, if its carbon can also become graphite with no barrier, which may be too easy, the precursor alone first goes on depositing at 325 °C in rev-vdW-DF2. Only bare C atoms and chains become graphite, so any other fragments can jam the face, and delay that by over 100 K. ", "rev-vdW-DF2": 598.0, "r²SCAN+rVV10": 623.0, "optB88-vdW": 623.0, "RPBE": 673.0}, {"member": "IrCp(CO)2", "note": "With shared crowding, 648 K. Any metal from the precursor by itself grows at this compound face's rates, though it would soon cover the face, so such growth may be false. As the precursor lands, a ligand already lets go of much of its hold on the metal, so its binding includes that, and its first barriers aren't those of the whole molecule. Whether a search finds such a form is partly chance, and can make similar precursors' binding differ by over 2 eV. The precursor's carbon has no sink in the model's main runs, so any that stays shuts the face, and limits the growth by assumption. A lack of deposition by the precursor alone, or a window's upper end, is therefore no sign that it's stable. In the other limit, if its carbon can also become graphite with no barrier, which may be too easy, the precursor alone first goes on depositing at 350 °C in rev-vdW-DF2. Only bare C atoms and chains become graphite, so any other fragments can jam the face, and delay that by over 100 K.", "rev-vdW-DF2": 623.0, "r²SCAN+rVV10": 673.0, "optB88-vdW": 623.0, "RPBE": 723.0}]}, {"quantity": "the width of the film's window of self-limited growth up to 400 °C, in K (25 for each temperature in it)"}]}